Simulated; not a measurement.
{"reaction": "CH3CH2SH + Si(OH)3(Si(OH)3) → SiH(OH)3 + Si(OH)3(SCH2CH3)", "site": "Si(OH)3(Si(OH)3) stands for an oxygen vacancy, which is an Si–Si bond. The surface is silica.", "what": "Exchange. It breaks H–S and Si–Si, and makes H–Si and Si–S.", "about": "In area-selective deposition, unwanted growth often starts at a few sites or flaws of the surface that should stay bare. This is one first reaction at such a site, of a precursor, a fragment of one, an inhibitor, a co-reactant or a by-product. The second reactant is a small molecule that stands for one site of a surface, and its other groups only cap the bonds that would go on into the solid. It's free in the gas, so it lacks the solid's stiffness, crowding and neighbouring sites, and a cap that bends round and binds can set a value or a trend. Each molecule is taken as a monomer, though some dimerise, as many of Al's do. The entropies and rates are those of two free molecules, so they don't give a chance of sticking to a surface. The reaction was listed by rule, so the same pair may react faster in another way, and its molecules may never have been made. A complex may be held by a cap, and needn't be the lowest. Formulas show which atoms were joined at the start, and no multiple bonds.", "method": {"program": "PySCF 2.15.1, in Gaussian basis sets with density fitting. Elements beyond Kr have scalar-relativistic core potentials, and lighter ones no relativity.", "search": "The learned potential OrbMol-v2 searched each molecule's shapes, conformers and spins. It sought the path from random guesses with the bonds half made, and by drawing the free molecules together, and followed each saddle down on both sides. Isomers of one complex are taken to interconvert freely.", "structures": "The lowest few forms of each molecule and the lowest path's saddles were relaxed in ωB97X-D3(BJ), in def2-TZVP with def2-SVP on C and H. So were that path's intermediates, and the reactants' complex and the deepest one where the potential binds them by over 34 kJ/mol, in one whole spin. That functional also gave the harmonic vibrations (by finite differences), the dipoles, the Mayer bond orders and the Hirshfeld charges, whose free atoms are spherical, spin-restricted Hartree–Fock ones.", "energies": "Single points on those structures in def2-TZVPD, with no counterpoise correction. ωB97M-V is the main method, and each molecule has the spin that is lowest in it. Open shells are unrestricted, and so is a singlet saddle, pair's complex or molecule with a partly filled d shell, where ωB97X-D3(BJ) finds that lower. Those states were tested for stability only in that functional, from which the others start. The d⁰ molecules of Cr, Ru and Os were tested too, unless a doubt says otherwise, but are taken as open shells only where all four functionals prefer that by 8 kJ/mol or more, since exact exchange favours it. Other singlet molecules are restricted and untested. r²SCAN has no exact exchange, and usually puts barriers too low. Spin–orbit coupling is left out, but for the levels of free O, OH and halogen atoms, which are from separate first-order PBE0 runs in our DFT code.", "CCSD(T)": "On restricted Hartree–Fock orbitals with a frozen core, in def2-TZVPP, plus MP2's change on going to def2-QZVPP. It isn't extrapolated to a complete basis. Transition metals' outer s and p shells, and the d shells of Ga to Br and In to I, are correlated in these valence bases with no counterpoise correction, which overbinds their saddles and complexes (by up to 26 kJ/mol, or 39%, in a few tests in MP2).", "thermal_terms": "Ideal gases at 1 bar, of rigid rotors with unscaled harmonic vibrations, each in one conformer. The entropy of modes under about 100 cm⁻¹ is damped by Grimme's formula. All the methods share these terms.", "rates": "Transition-state theory from the free reactants over each saddle, with Eckart's tunnelling. That is in series with their meeting, as hard spheres 5 Å across, and with the products' parting, by detailed balance with such a meeting (or for a single product, with its falling apart at kT/h). They're forward rates, in the limit of high pressure, with any complex in a steady state. An error of 10 kJ/mol changes one eightfold at 300 °C. The shared entropies' error can be tenfold too, and isn't in the spread."}, "known_errors": ["Against measurements on small molecules, ωB97M-V missed three of our five marks. Its reaction enthalpies are off by 7 kJ/mol on average (8%) in 27 cases with no transition metal, which passed, and by 20 (24%) in 14 with one, which missed. Its 16 rates of abstraction are off threefold on average, which passed. Its 12 other rates are off twentyfold, and their changes between like cases by 106%, which missed. The worst are its only two of transition metals: Ti(NMe2)4 with NH3 is ten million times too slow, for no known reason, and Fe(CO)4 with H2, which changes spin, 20,000 times too fast. Its 20 activation energies are off by 7 kJ/mol (42%), which missed. In that order CCSD(T), which lacks that Ti case, is off by 6%, 16%, elevenfold, eightfold and 21%. Four more cases have no calculated rate. Nearly all the rates are of silanes and germanes, and none is of Mo, W, Ru, Rh or Ir, nor of an exchange between centres, a silylation, an addition to an oxo or a transfer of O.", "In 47 random cases with a rate, most of them small, a separate search from other random starts gave one over ten times higher in 1 (2%), by 300,000 times, and over ten times lower in 2.", "DFT refines only the potential's lowest saddle for a stage, unless that fails. ", "No site's model was checked against a measurement on a surface. So a small difference between two sites may be chance."], "molecules": {"CH3CH2SH": {"spin": "singlet", "reacting_bonds": ["H–S 1.34 Å, order 0.97"], "dipole_D": 1.69, "symmetry_number": 1}, "Si(OH)3(Si(OH)3)": {"spin": "singlet", "reacting_bonds": ["Si–Si 2.32 Å, order 0.88"], "charges_e": ["Si +0.42"], "dipole_D": 0.12, "symmetry_number": 2}, "SiH(OH)3": {"spin": "singlet", "reacting_bonds": ["H–Si 1.48 Å, order 0.96"], "dipole_D": 1.63, "symmetry_number": 1}, "Si(OH)3(SCH2CH3)": {"spin": "singlet", "reacting_bonds": ["Si–S 2.11 Å, order 1.18"], "charges_e": ["Si +0.48"], "dipole_D": 0.67, "symmetry_number": 1}}, "reaction_enthalpy_at_298_K_kJ_mol": {"ωB97M-V": -83.6, "PW6B95-D3(BJ)": -79.0, "PBE0-D3(BJ)": -74.6, "r²SCAN-D4": -81.3, "CCSD(T)": -82.6, "range": "9.0 kJ/mol, 11% of their mean size", "signs": "agree"}, "of_which_zero_point_kJ_mol": 2.2, "reaction_entropy_at_298_K_J_mol_K": 0.6, "ωB97M-V_reaction_free_energy_at_1_bar_kJ_mol": {"100 °C": -84.0, "200 °C": -84.2, "300 °C": -84.3, "400 °C": -84.5}, "paths": [{"whole_spin": "singlet", "tries": 224, "path": "The lowest found. A lower one may exist.", "stages": [{"imaginary_mode_cm-1": "328i", "enthalpy_over_the_free_reactants_at_298_K_kJ_mol": {"ωB97M-V": 162.6, "PW6B95-D3(BJ)": 158.6, "PBE0-D3(BJ)": 154.4, "r²SCAN-D4": 156.2, "range": "8.2 kJ/mol, 5% of their mean size", "signs": "agree"}, "of_which_zero_point_kJ_mol": 4.2, "entropy_at_298_K_J_mol_K": -187.2, "parting": ["H–S 1.36 Å, order 0.86", "Si–Si 2.96 Å, order 0.55"], "forming": ["H–Si 2.54 Å, order 0.10", "Si–S 2.30 Å, order 0.70"], "charge_on_the_first_reactants_atoms_e": 0.36, "structure_Å": "C 0.00 0.00 0.00; H -0.18 -0.86 0.67; H 0.73 -0.30 -0.76; H -0.94 0.24 -0.51; C 0.48 1.22 0.77; H 0.71 2.07 0.11; H -0.26 1.54 1.53; S 2.00 0.86 1.69; H 2.38 2.16 1.85; O 3.04 5.15 1.04; H 3.00 5.96 0.53; Si 3.48 3.75 0.21; O 5.20 3.83 0.15; H 5.60 4.49 0.73; O 3.09 4.02 -1.43; H 3.75 4.48 -1.95; Si 3.47 0.81 -0.09; O 2.77 1.26 -1.48; H 2.77 2.22 -1.67; O 5.01 1.06 0.37; H 5.31 1.99 0.38; O 3.39 -0.84 -0.20; H 4.20 -1.30 0.04"}], "lowest_complexes_found": [{"what": "the products' complex", "enthalpy_over_the_free_reactants_at_298_K_kJ_mol": {"ωB97M-V": -127.7, "PW6B95-D3(BJ)": -121.7, "PBE0-D3(BJ)": -121.6, "r²SCAN-D4": -127.5, "range": "6.1 kJ/mol, 5% of their mean size", "signs": "agree"}, "entropy_at_298_K_J_mol_K": -182.0, "parting": ["H–S 3.42 Å, order 0.00", "Si–Si 4.10 Å, order 0.00"], "forming": ["H–Si 1.47 Å, order 0.97", "Si–S 2.11 Å, order 1.16"], "charge_on_the_first_reactants_atoms_e": -0.12}, {"what": "the reactants' complex", "enthalpy_over_the_free_reactants_at_298_K_kJ_mol": {"ωB97M-V": -26.5, "PW6B95-D3(BJ)": -27.5, "PBE0-D3(BJ)": -29.4, "r²SCAN-D4": -28.9, "range": "2.9 kJ/mol, 10% of their mean size", "signs": "agree"}, "entropy_at_298_K_J_mol_K": -171.3, "parting": ["H–S 1.34 Å, order 0.96", "Si–Si 2.32 Å, order 0.88"], "forming": ["H–Si 3.29 Å, order 0.00", "Si–S 5.05 Å, order 0.00"], "charge_on_the_first_reactants_atoms_e": 0.06}]}], "rates": {"°C": [100, 200, 300, 400], "log10_rate_constant_cm3_per_molecule_and_s": {"ωB97M-V": [-39.0, -34.2, -31.0, -28.7], "PW6B95-D3(BJ)": [-38.5, -33.7, -30.6, -28.4], "PBE0-D3(BJ)": [-37.9, -33.3, -30.2, -28.1], "r²SCAN-D4": [-38.1, -33.5, -30.4, -28.2], "range": [1.1, 0.9, 0.8, 0.6]}, "ωB97M-V_log10_chance_per_collision": [-29.6, -24.7, -21.6, -19.4], "ωB97M-V_limited_at_300_°C_by": "a saddle", "ωB97M-V_tunnelling_factor_at_the_highest_saddle": [1.1, 1.0, 1.0, 1.0]}, "run_times": ["search over shapes, conformers and spins, with the learned potential OrbMol-v2, 4 runs (8 to 15 atoms): 21 to 56 s each on 4 vCPUs (AMD EPYC, Intel Xeon).", "ωB97X-D3(BJ) relaxations and vibrations, and single points in four functionals, in PySCF, 2 runs (8 to 9 atoms): 141 to 155 s each on 4 vCPUs (AMD EPYC, Intel Xeon).", "ωB97X-D3(BJ) relaxations and vibrations, and single points in four functionals, in PySCF, 2 runs (14 to 15 atoms): 511 to 838 s each on 8 vCPUs (AMD EPYC, Intel Xeon).", "search for a reaction's path, with the learned potential OrbMol-v2, 2 runs (23 atoms): 1,175 to 1,244 s each on 16 vCPUs (AMD EPYC).", "ωB97X-D3(BJ) saddle search and vibrations, and single points in four functionals, in PySCF (23 atoms): 2,013 s on 16 vCPUs (AMD EPYC).", "ωB97X-D3(BJ) relaxation of a complex, its vibrations, and single points in four functionals, in PySCF, 2 runs (23 atoms): 1,890 to 2,903 s each on 16 vCPUs (AMD EPYC, Intel Xeon).", "CCSD(T) in a triple-zeta basis, and MP2 in that and a quadruple-zeta one, in PySCF (9 atoms): 85 s on 4 vCPUs (AMD EPYC).", "CCSD(T) in a triple-zeta basis, and MP2 in that and a quadruple-zeta one, in PySCF, 2 runs (14 to 15 atoms): 1,543 to 1,796 s each on 16 vCPUs (AMD EPYC).", "CCSD(T) in a triple-zeta basis, and MP2 in that and a quadruple-zeta one, in PySCF (8 atoms): 144 s on 8 vCPUs (AMD EPYC)."]}